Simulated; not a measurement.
{"property": "local vibrational modes of a defect", "host": "monoclinic HfO₂", "formula": "HfO2", "defect": "C on a site of O paired with Mg on a site of Hf", "symbol": "C_O–Mg_Hf", "charge": "-2", "space_group_of_the_host": "P2_1/c", "series": ["Local modes of C on a site of O paired with another defect, in monoclinic HfO₂", "Local modes of C_O–Mg_Hf in monoclinic HfO₂, by charge", "Local modes of C_O–Mg_Hf(-2) across hosts"], "method": "Every value is calculated by DFT, and not measured, in the plane-wave PAW program VASP 6.6.1, and is in the meta-GGA r²SCAN unless it's under another method's name. The cell has 96 sites, on the lattice of r²SCAN in our DFT code, with one mean-value k-point, a cutoff of 500 eV and the PAW files C_GW_new, Hf_sv_GW, Mg and O_GW_new. Its charge has a uniform background, and its forces no correction for that. Each run began with a rough one in PBEsol, from neutral atoms, whose mismatch in charge can set off a BRMIX warning there. The form and spin that it starts from were the lowest at this charge in HSE06, in a search of many sites, shapes and spins in our DFT code, on an earlier build, in which this charge is stable for some Fermi levels. That leaves out states whose carrier spreads into the host's bands. Such a search misses a lower form in about 4% of cases. r²SCAN relaxed that start, and moved the light atom (C#1) by ±0.02 Å along three axes. The other force constants began as the perfect supercell's in r²SCAN, with guessed springs for new bonds. Those that a local mode needs were then calculated, by further moves along it, until at least 95% of it lay along calculated moves. That analysis is by our own code. To compare methods, the screened hybrid HSE06 and the GGAs PBEsol and RPBE were each set to relax the defect in that cell, and to move one light atom there along its stiffest axis. All keep that one lattice. Each method's own would change its values. There is no dispersion term, spin–orbit coupling, temperature or zero-point expansion of the lattice.", "lab_check": "For modes of heavier atoms, r²SCAN passed a check against 45 measured lines in semiconductors, with none in an oxide. It found no mode for one. Its harmonic values of the rest were 2.0% off on average and 9% at worst, and its changes between defects in one host were 8% off, with the right sign in 269 of the 270 that were over 3%. HSE06 was about 2% off, and PBEsol and RPBE 3 to 4% too low. Over both H and heavier atoms, 45 isotope shifts were 4.6% off. Most of the measured lines were read in abstracts, reviews and tables, and no mode in a gap of the host's bands was among them.", "known_error": "In 95 defects in oxides, nitrides and other crystals with wide gaps, a cell of about twice this size changed local modes by 0.5% on average and 2.6% at most, but for one that relaxed otherwise. A 2×2×2 k-mesh changed those of about 120 defects by 0.2% on average and 3% at most. Harder PAW files at 950 eV changed 115 defects' modes by 0.5% on average and 7% at most. Moving every atom changed three defects' by at most 0.2%. A mode near a band's edge can count as local in one cell and not in another, and one can be missed if it's weakly localised, above all in a gap, or if it lies mostly on a displaced neighbour. Under 1,000 cm⁻¹ HSE06's values, which come from its forces, are now and then rough. ", "definitions": "A local mode here lies outside the perfect crystal's phonon bands (over 1% above their top, or in a gap and 2.5% clear of them), and has at least 30% of its kinetic energy on the light atoms and their neighbours. The defect's other atoms may have modes of their own, which are given apart, and only where they were calculated and lie over 2% above the bands. The point group is that of the atoms within about 3 Å of the defect, to 0.05 Å. Modes that it makes degenerate are given as one, at their mean, since the cell's shape and its k-points can split them, and can lower the point group too. Wavenumbers are harmonic unless they're called anharmonic, and are for each element's commonest isotope. Whether a mode shows in infrared absorption or Raman scattering isn't calculated. A light atom's force constants and own wavenumbers are with every other atom held, along its three principal axes, and aren't lines of a spectrum. Its quartiles are those of the wavenumbers among which its kinetic energy along that axis is shared once all atoms move. Inside the host's bands these are rough, since they rest mostly on the perfect crystal's force constants, and are no sharp lines. A small v is a vacancy.", "structure_in_r²SCAN": {"shape": "One Mg lies on a 7-fold site of Hf, with 6 O at 2.02 to 2.30 Å. One C lies between the sites, with 1 O at 1.59 Å and 3 Hf at 2.15 to 2.33 Å. A 3-fold site of O is empty, 2.29 Å from the Mg and 1.35 Å from the C. Those two atoms are 3.43 Å apart.", "point_group": "C1", "atoms_Å": {"C#1": "0.000 0.000 0.000", "O#2": "-0.070 -1.056 1.184", "Hf#3": "-1.047 -1.780 -0.604", "Hf#4": "1.845 0.832 -0.900", "Hf#5": "-1.312 0.481 1.861", "Mg#6": "-0.531 0.493 -3.352"}, "largest_force_left_eV/Å": 0.007}, "electrons_in_r²SCAN": {"net_spin_μB": 0, "least_gap_within_one_spin_at_the_k_point_eV": 2.85, "energies_of_other_net_spins_above_it_unrelaxed_eV": {"2 μB": 2.69}}, "top_of_the_host's_phonon_bands_in_r²SCAN": "820 cm⁻¹, from the force constants of a perfect cell of 144 sites. Those lack the long-range field of the longest longitudinal optical waves, which may lie higher, or in a gap. Without that field a gap among the optical bands can also close, and a mode in it then isn't listed.", "local_modes": "In r²SCAN none was found about C#1, whose motion is shared among the host's own modes, or only weakly localised.", "light_atoms_in_r²SCAN": [{"atom": "C#1", "neighbours_Å": {"O#2": 1.588, "Hf#3": 2.152, "Hf#4": 2.215, "Hf#5": 2.328}, "principal_axes": [{"axis": "-0.69 -0.65 0.31", "force_constant_eV/Å²": 24.9, "own_wavenumber_cm⁻¹": 752, "quartiles_cm⁻¹": [750, 810, 810]}, {"axis": "-0.30 0.65 0.70", "force_constant_eV/Å²": 10.7, "own_wavenumber_cm⁻¹": 493, "quartiles_cm⁻¹": [440, 490, 530]}, {"axis": "-0.66 0.39 -0.65", "force_constant_eV/Å²": 8.67, "own_wavenumber_cm⁻¹": 443, "quartiles_cm⁻¹": [310, 430, 540]}]}], "own_wavenumber_of_C#1_along_its_stiffest_axis": {"by_method_cm⁻¹": {"r²SCAN": 752, "HSE06": 767, "PBEsol": 753, "RPBE": 745}, "methods'_range_as_%_of_their_mean": 2.9}, "bonds_by_method_Å": {"C#1–O#2": {"r²SCAN": 1.588, "HSE06": 1.561, "PBEsol": 1.551, "RPBE": 1.597}}, "host_crystal": {"primitive_cell_Å": ["5.1136 0.0000 -0.0068", "0.0000 5.1816 0.0000", "-0.8647 0.0000 5.2237"], "supercell_matrices": {"96 sites": [[0, 0, -2], [2, 0, 1], [-1, -2, 0]]}}, "run_times": ["r²SCAN relaxation, force constants and local modes, in VASP, in the small cell (96 atoms): 3,255 s on 16 vCPUs (Intel Xeon).", "HSE06 relaxation and displacements, in VASP, in the small cell (96 atoms): 3,359 s on 32 vCPUs (Intel Xeon).", "PBEsol relaxation and displacements, in VASP, in the small cell (96 atoms): 538 s on 16 vCPUs (Intel Xeon).", "RPBE relaxation and displacements, in VASP, in the small cell (96 atoms): 630 s on 16 vCPUs (AMD EPYC).", "r²SCAN single point at another spin, in VASP, in the small cell (96 atoms): 200 s on 32 vCPUs (Intel Xeon)."]}